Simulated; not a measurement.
{"series": "Single impacts of Ar at 25 eV on Si(100)-(2×1), with one Br on each dimer atom, along the normal", "what_changes": "the aim", "about": "These values are gathered from the members' own records, and the series may have further members that aren't given here. A pair of members is compared in the methods that have both. The methods disagree on it if two put it in opposite orders, each by more than any stated margin, and it's otherwise too close to tell if one is within that margin. Signs are counted likewise. A percentage is null where the mean size is within the margin. Agreement between methods doesn't show that they're right.", "quantities": [{"quantity": "the share of its energy that the projectile takes away, in %", "methods_and_checks": ["Each value is from one trajectory of a neutral atom into a slab at rest, by Born–Oppenheimer dynamics in VASP in the functional that is named. It hasn't been checked against measurements. The periodic cells are small, which can change what leaves and the damage. Such cells were tested against much larger ones with Ar, on a learned potential. Where either cell lost an atom off its top, both lost as many in about 70%. The counts of broken bonds differed by 28% of their mean. Bonds are judged by distance."], "members": [{"member": "a point 0.1 Å from the highest Si atom", "note": "In r²SCAN: The Ar is reflected, and keeps 4.70 eV (18.8% of its energy). Nothing else leaves within 570 fs. Once relaxed, atoms of the slab that have moved by over 1 Å: 3 Si and 2 Br (the deepest began level with the host's top). The furthest move is 5.02 Å. Bonds between its remaining atoms that are broken: 3 Si–Si and 1 Si–Br. New ones: 3 Si–Br and 1 Si–Si (2.35 to 2.48 Å).", "r²SCAN": 18.8}, {"member": "a point 0.1 Å from the highest atom, which is Br", "note": "In r²SCAN: The Ar is reflected, and keeps 4.60 eV (18.4% of its energy). Nothing else leaves within 474 fs. No bond is left broken or new.", "r²SCAN": 18.4}, {"member": "a point 0.1 Å from the middle of the widest gap between the top atoms", "note": "In r²SCAN: The Ar is still trapped at the end, and once relaxed lies 3.3 Å beneath the host's top, 2.84 Å from the nearest Si. Nothing leaves within 574 fs. Once relaxed, atoms of the slab that have moved by over 1 Å: 2 Si (the deepest began 8.0 Å beneath the host's top), of which 1 took a like atom's place. The furthest move is 5.51 Å. Bonds between its remaining atoms that are broken: 6 Si–Si. New ones: 8 Si–Si (2.31 to 2.50 Å). Its own record lists a doubt.", "r²SCAN": 0.0}, {"member": "point 1 of an evenly scattered sequence", "note": "In r²SCAN: The Ar is reflected, and keeps 2.05 eV (8.2% of its energy). Nothing else leaves within 520 fs. Once relaxed, atoms of the slab that have moved by over 1 Å: 3 Br (the deepest began 2.1 Å above the host's top). The furthest move is 4.26 Å. Bonds between its remaining atoms that are broken: 2 Si–Br and 1 Si–Si. New ones: 3 Si–Br (2.30 to 2.36 Å).", "r²SCAN": 8.2}, {"member": "point 2 of an evenly scattered sequence", "note": "In r²SCAN: The Ar is reflected, and keeps 1.60 eV (6.4% of its energy). Nothing else leaves within 540 fs. No bond is left broken or new.", "r²SCAN": 6.4}]}, {"quantity": "the projectile's greatest depth beneath the host's highest atom, in Å", "methods_and_checks": ["Each value is from one trajectory of a neutral atom into a slab at rest, by Born–Oppenheimer dynamics in VASP in the functional that is named. It hasn't been checked against measurements."], "members": [{"member": "a point 0.1 Å from the highest Si atom", "r²SCAN": -3.12}, {"member": "a point 0.1 Å from the highest atom, which is Br", "r²SCAN": -3.47}, {"member": "a point 0.1 Å from the middle of the widest gap between the top atoms", "note": "Its own record lists a doubt.", "r²SCAN": 4.2}, {"member": "point 1 of an evenly scattered sequence", "r²SCAN": -2.56}, {"member": "point 2 of an evenly scattered sequence", "r²SCAN": 1.65}]}, {"quantity": "the greatest kinetic energy of any of the slab's atoms, in eV", "methods_and_checks": ["Each value is from one trajectory of a neutral atom into a slab at rest, by Born–Oppenheimer dynamics in VASP in the functional that is named. It hasn't been checked against measurements."], "members": [{"member": "a point 0.1 Å from the highest Si atom", "r²SCAN": 13.14}, {"member": "a point 0.1 Å from the highest atom, which is Br", "r²SCAN": 15.0}, {"member": "a point 0.1 Å from the middle of the widest gap between the top atoms", "note": "Its own record lists a doubt.", "r²SCAN": 11.69}, {"member": "point 1 of an evenly scattered sequence", "r²SCAN": 11.06}, {"member": "point 2 of an evenly scattered sequence", "r²SCAN": 8.47}]}, {"quantity": "the potential energy at the step with the greatest force on the projectile, in eV", "methods_and_checks": ["Single points in VASP on structures from one r²SCAN trajectory for each member, counted from the slab at rest and the projectile far away. All the methods share those structures, and what an impact leaves is partly chance, so their agreement doesn't make a jump between members a trend. No such energy has been checked against a measurement."], "members": [{"member": "a point 0.1 Å from the highest Si atom", "r²SCAN": 14.56, "r²SCAN+rVV10": 14.43, "PBEsol": 13.66, "RPBE": 14.67}, {"member": "a point 0.1 Å from the highest atom, which is Br", "r²SCAN": 17.85, "r²SCAN+rVV10": 17.74, "PBEsol": 16.98, "RPBE": 17.96}, {"member": "a point 0.1 Å from the middle of the widest gap between the top atoms", "note": "Its own record lists a doubt.", "r²SCAN": 13.77, "r²SCAN+rVV10": 13.57, "PBEsol": 12.86, "RPBE": 14.31}, {"member": "point 1 of an evenly scattered sequence", "r²SCAN": 13.16, "r²SCAN+rVV10": 13.03, "PBEsol": 12.3, "RPBE": 13.29}, {"member": "point 2 of an evenly scattered sequence", "r²SCAN": 13.03, "r²SCAN+rVV10": 12.83, "PBEsol": 12.12, "RPBE": 13.58}], "agreement": {"margin": 0.2, "all methods": {"on_each_member's_sign": {"agree": 5, "disagree": 0}, "on_each_pair's_order": {"agree": 9, "disagree": 0, "too_close_to_tell": 1}}, "r²SCAN+rVV10 against r²SCAN": {"on_each_member's_sign": {"agree": 5, "disagree": 0}, "on_each_pair's_order": {"agree": 9, "disagree": 0, "too_close_to_tell": 1}, "mean_difference": -0.154, "mean_absolute_difference_as_percent_of_the_mean_size": 1.1, "mean_absolute_difference_in_changes_between_members_as_percent_of_their_mean_size": 2.3}, "PBEsol against r²SCAN": {"on_each_member's_sign": {"agree": 5, "disagree": 0}, "on_each_pair's_order": {"agree": 9, "disagree": 0, "too_close_to_tell": 1}, "mean_difference": -0.89, "mean_absolute_difference_as_percent_of_the_mean_size": 6.1, "mean_absolute_difference_in_changes_between_members_as_percent_of_their_mean_size": 1.3}, "RPBE against r²SCAN": {"on_each_member's_sign": {"agree": 5, "disagree": 0}, "on_each_pair's_order": {"agree": 9, "disagree": 0, "too_close_to_tell": 1}, "mean_difference": 0.288, "mean_absolute_difference_as_percent_of_the_mean_size": 2.0, "mean_absolute_difference_in_changes_between_members_as_percent_of_their_mean_size": 11.9}}}, {"quantity": "the lasting energy of the relaxed slab and of all that left it, in eV", "methods_and_checks": ["Single points in VASP on structures from one r²SCAN trajectory for each member, counted from the slab at rest and the projectile far away. All the methods share those structures, and what an impact leaves is partly chance, so their agreement doesn't make a jump between members a trend. No such energy has been checked against a measurement. The periodic cells are small, which can change what leaves and the damage. Such cells were tested against much larger ones with Ar, on a learned potential. Where either cell lost an atom off its top, both lost as many in about 70%. The counts of broken bonds differed by 28% of their mean. Bonds are judged by distance."], "members": [{"member": "a point 0.1 Å from the highest Si atom", "note": "One k-point couples the damage to its periodic images, so each method's value includes +0.25 eV, by which a shifted 2×2 mesh changes r²SCAN's on the same structures.", "r²SCAN": 4.17, "r²SCAN+rVV10": 4.04, "PBEsol": 3.49, "RPBE": 4.15}, {"member": "a point 0.1 Å from the highest atom, which is Br", "note": "No bond is left broken or new."}, {"member": "a point 0.1 Å from the middle of the widest gap between the top atoms", "note": "One k-point couples the damage to its periodic images, so each method's value includes +0.80 eV, by which a shifted 2×2 mesh changes r²SCAN's on the same structures. Its own record lists a doubt.", "r²SCAN": 11.31, "r²SCAN+rVV10": 11.11, "PBEsol": 9.89, "RPBE": 11.07}, {"member": "point 1 of an evenly scattered sequence", "note": "One k-point couples the damage to its periodic images, so each method's value includes +0.29 eV, by which a shifted 2×2 mesh changes r²SCAN's on the same structures.", "r²SCAN": 6.41, "r²SCAN+rVV10": 6.26, "PBEsol": 5.62, "RPBE": 6.76}, {"member": "point 2 of an evenly scattered sequence", "note": "No bond is left broken or new."}], "agreement": {"margin": 0.3, "all methods": {"on_each_member's_sign": {"agree": 3, "disagree": 0}, "on_each_pair's_order": {"agree": 3, "disagree": 0}}, "r²SCAN+rVV10 against r²SCAN": {"on_each_member's_sign": {"agree": 3, "disagree": 0}, "on_each_pair's_order": {"agree": 3, "disagree": 0}, "mean_difference": -0.16, "mean_absolute_difference_as_percent_of_the_mean_size": 2.2, "mean_absolute_difference_in_changes_between_members_as_percent_of_their_mean_size": 1.0}, "PBEsol against r²SCAN": {"on_each_member's_sign": {"agree": 3, "disagree": 0}, "on_each_pair's_order": {"agree": 3, "disagree": 0}, "mean_difference": -0.963, "mean_absolute_difference_as_percent_of_the_mean_size": 13.2, "mean_absolute_difference_in_changes_between_members_as_percent_of_their_mean_size": 10.4}, "RPBE against r²SCAN": {"on_each_member's_sign": {"agree": 3, "disagree": 0}, "on_each_pair's_order": {"agree": 3, "disagree": 0}, "mean_difference": 0.03, "mean_absolute_difference_as_percent_of_the_mean_size": 2.8, "mean_absolute_difference_in_changes_between_members_as_percent_of_their_mean_size": 8.3}}}]}